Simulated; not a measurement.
{"series": "The slip by 1/3[-1 2 -1 0] on (1 0 -1 0) in hcp Ti, by biaxial strain", "what_changes": "the biaxial strain", "about": "These values are gathered from the members' own records, and the series may have further members that aren't given here. A pair of members is compared in the methods that have both. The methods disagree on it if two put it in opposite orders, each by more than any stated margin, and it's otherwise too close to tell if one is within that margin. Signs are counted likewise. A percentage is null where the mean size is within the margin. Agreement between methods doesn't show that they're right.", "quantities": [{"quantity": "the highest energy on the straight path, in mJ/m²", "methods_and_checks": [{"for": ["−2% of biaxial strain", "+2% of biaxial strain"], "about": "r²SCAN relaxed a member in the DFT code, with plane waves and PAW, and any other functional is a single point on that structure, scaled to its own volume but for HSE06 and TASK. The strain lies in the fault's plane, and the crystal is free along the normal. The energy of slip hasn't been checked against measurements. The effect of strain or of carriers hasn't been checked against measurements."}, {"for": ["none"], "about": "r²SCAN relaxed a member in the DFT code, with plane waves and PAW, and any other functional is a single point on that structure, scaled to its own volume but for HSE06 and TASK. The energy of slip hasn't been checked against measurements."}], "members": [{"member": "−2% of biaxial strain", "note": "r²SCAN gave atoms moments of up to 0.52 μB, though the host isn't a magnet. It tends to overstate metals' magnetism. The straight path has a cusp or a jump between two of its points, so its true top may lie between them.", "r2SCAN": 199.0, "PBEsol": 157.0, "RPBE": 185.0, "LDA": 121.0}, {"member": "none", "note": "r²SCAN gave atoms moments of up to 0.46 μB, though the host isn't a magnet. It tends to overstate metals' magnetism.", "r2SCAN": 294.0, "PBEsol": 270.0, "RPBE": 293.0, "LDA": 234.0}, {"member": "+2% of biaxial strain", "note": "r²SCAN gave atoms moments of up to 0.61 μB, though the host isn't a magnet. It tends to overstate metals' magnetism.", "r2SCAN": 376.0, "PBEsol": 373.0, "RPBE": 392.0, "LDA": 338.0}], "agreement": {"margin": 5.0, "all methods": {"on_each_member's_sign": {"agree": 3, "disagree": 0}, "on_each_pair's_order": {"agree": 3, "disagree": 0}}, "PBEsol against r2SCAN": {"on_each_member's_sign": {"agree": 3, "disagree": 0}, "on_each_pair's_order": {"agree": 3, "disagree": 0}, "mean_difference": -23.0, "mean_absolute_difference_as_percent_of_the_mean_size": 7.9, "mean_absolute_difference_in_changes_between_members_as_percent_of_their_mean_size": 22.0}, "RPBE against r2SCAN": {"on_each_member's_sign": {"agree": 3, "disagree": 0}, "on_each_pair's_order": {"agree": 3, "disagree": 0}, "mean_difference": 0.333, "mean_absolute_difference_as_percent_of_the_mean_size": 3.6, "mean_absolute_difference_in_changes_between_members_as_percent_of_their_mean_size": 16.9}, "LDA against r2SCAN": {"on_each_member's_sign": {"agree": 3, "disagree": 0}, "on_each_pair's_order": {"agree": 3, "disagree": 0}, "mean_difference": -58.7, "mean_absolute_difference_as_percent_of_the_mean_size": 20.3, "mean_absolute_difference_in_changes_between_members_as_percent_of_their_mean_size": 22.6}}}]}